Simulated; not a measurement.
{"reaction": "Pt(CH3)2 + HCl → PtH(CH3)2Cl", "what": "Oxidative addition in the gas: the metal inserts into the Cl–H bond of HCl.", "about": "One reaction of two uncharged molecules in the gas. The first is a precursor for atomic layer or chemical vapour deposition, a fragment of one or the product of its earlier exchanges, and the other a co-reactant, etchant, by-product or radical that it may meet. Such reactions run where doses overlap, and are only analogues of those on a surface. The reaction was listed by rule, so the same pair may react faster in another way, and its molecules may never have been made. Each is taken as a monomer, though some, such as BH3 and many of Al's, dimerise. Formulas show which atoms are joined, and no multiple bonds.", "method": {"program": "PySCF 2.15.1, in Gaussian basis sets with density fitting. Elements beyond Kr have scalar-relativistic core potentials, and lighter ones no relativity.", "search": "The learned potential OrbMol-v2 searched each molecule's shapes, conformers and spins. It sought the path from random guesses with the bonds half made, and by drawing the free molecules together, and followed each saddle down on both sides. Isomers of one complex are taken to interconvert freely.", "structures": "The lowest few forms of each molecule and the lowest path's saddles were relaxed in ωB97X-D3(BJ), in def2-TZVP with def2-SVP on C and H. So were that path's intermediates, and the reactants' complex and the deepest one where the potential binds them by over 34 kJ/mol, in one whole spin. That functional also gave the harmonic vibrations (by finite differences), the dipoles, the Mayer bond orders and the Hirshfeld charges, whose free atoms are spherical, spin-restricted Hartree–Fock ones.", "energies": "Single points on those structures in def2-TZVPD, with no counterpoise correction. ωB97M-V is the main method, and each molecule has the spin that is lowest in it. Open shells are unrestricted, and so is a singlet saddle, pair's complex or molecule with a partly filled d shell, where ωB97X-D3(BJ) finds that lower. Those states were tested for stability only in that functional, from which the others start. The d⁰ molecules of Cr, Ru and Os were tested too, unless a doubt says otherwise, but are taken as open shells only where all four functionals prefer that by 8 kJ/mol or more, since exact exchange favours it. Other singlet molecules are restricted and untested. r²SCAN has no exact exchange, and usually puts barriers too low. Spin–orbit coupling is left out, but for the levels of free O, OH and halogen atoms, which are from separate first-order PBE0 runs in our DFT code.", "CCSD(T)": "On restricted Hartree–Fock orbitals with a frozen core, in def2-TZVPP, plus MP2's change on going to def2-QZVPP. It isn't extrapolated to a complete basis. Transition metals' outer s and p shells, and the d shells of Ga to Br and In to I, are correlated in these valence bases with no counterpoise correction, which overbinds their saddles and complexes (by up to 26 kJ/mol, or 39%, in a few tests in MP2).", "thermal_terms": "Ideal gases at 1 bar, of rigid rotors with unscaled harmonic vibrations, each in one conformer. The entropy of modes under about 100 cm⁻¹ is damped by Grimme's formula. All the methods share these terms."}, "known_errors": ["Against measurements on small molecules, ωB97M-V missed three of our five marks. Its reaction enthalpies are off by 7 kJ/mol on average (8%) in 27 cases with no transition metal, which passed, and by 20 (24%) in 14 with one, which missed. Its 16 rates of abstraction are off threefold on average, which passed. Its 12 other rates are off twentyfold, and their changes between like cases by 106%, which missed. The worst are its only two of transition metals: Ti(NMe2)4 with NH3 is ten million times too slow, for no known reason, and Fe(CO)4 with H2, which changes spin, 20,000 times too fast. Its 20 activation energies are off by 7 kJ/mol (42%), which missed. In that order CCSD(T), which lacks that Ti case, is off by 6%, 16%, elevenfold, eightfold and 21%. Four more cases have no calculated rate. Nearly all the rates are of silanes and germanes, and none is of Mo, W, Ru, Rh or Ir, nor of an exchange between centres, a silylation, an addition to an oxo or a transfer of O.", "In 47 random cases with a rate, most of them small, a separate search from other random starts gave one over ten times higher in 1 (2%), by 300,000 times, and over ten times lower in 2.", "DFT refines only the potential's lowest saddle for a stage, unless that fails. "], "molecules": {"Pt(CH3)2": {"spin": "singlet", "charges_e": ["Pt +0.17"], "dipole_D": 0.38, "symmetry_number": 2}, "HCl": {"spin": "singlet", "reacting_bonds": ["Cl–H 1.28 Å, order 0.99"], "charges_e": ["Cl -0.13"], "dipole_D": 1.26, "symmetry_number": 1}, "PtH(CH3)2Cl": {"spin": "singlet", "reacting_bonds": ["Pt–Cl 2.30 Å, order 0.79", "Pt–H 1.52 Å, order 0.83"], "charges_e": ["Pt +0.42"], "dipole_D": 4.22, "symmetry_number": 1}}, "the_parted_bond_in_the_product": "Cl–H 3.64 Å, order 0.06", "reaction_enthalpy_at_298_K_kJ_mol": {"ωB97M-V": -93.9, "PBE0-D3(BJ)": -96.8, "r²SCAN-D4": -110.2, "CCSD(T)": -99.9, "range": "16.3 kJ/mol, 16% of their mean size", "signs": "agree"}, "of_which_zero_point_kJ_mol": 12.8, "reaction_entropy_at_298_K_J_mol_K": -132.0, "ωB97M-V_reaction_free_energy_at_1_bar_kJ_mol": {"100 °C": -44.2, "200 °C": -30.5, "300 °C": -16.7, "400 °C": -2.9}, "paths": [{"whole_spin": "singlet", "tries": 192, "path": "The lowest found, which DFT didn't confirm whole, so it has no rate. A lower one may exist.", "stages": [{"no_barrier": "On the potential the free reactants can fall together into an intermediate with both the old and the new bonds with no barrier. ωB97X-D3(BJ) single points at 14 places on that approach, from +2 to -48 kJ/mol over those molecules in their lowest spins, show none over 4 kJ/mol, though one between two of them wouldn't show, and that functional and basis tend to bind more than ωB97M-V does."}, {"no_saddle_in_DFT": "The potential has one between an intermediate with both the old and the new bonds and the product. DFT converged one from it, but its descents didn't reach those minima.", "electronic_energy_of_the_potentials_saddle_over_the_free_reactants_kJ_mol": {"ωB97M-V": -37.1, "PBE0-D3(BJ)": -50.2, "r²SCAN-D4": -64.3, "range": "27.2 kJ/mol, 54% of their mean size", "signs": "agree"}}], "lowest_complexes_found": [{"what": "the reactants' complex", "enthalpy_over_the_free_reactants_at_298_K_kJ_mol": {"ωB97M-V": -34.4, "PBE0-D3(BJ)": -33.3, "r²SCAN-D4": -33.7, "range": "1.1 kJ/mol, 3% of their mean size", "signs": "agree"}, "entropy_at_298_K_J_mol_K": -112.0, "parting": ["Cl–H 1.29 Å, order 0.95"], "forming": ["Pt–Cl 2.51 Å, order 0.30", "Pt–H 3.02 Å, order 0.00"], "charge_on_the_first_reactants_atoms_e": -0.16}]}], "doubts": ["Some of these results are doubtful; see the notes after them."], "notes_on_the_results": {"doubts": ["PtH(CH3)2Cl didn't converge in PW6B95-D3(BJ).", "A complex didn't converge in PW6B95-D3(BJ)."]}, "run_times": ["search over shapes, conformers and spins, with the learned potential OrbMol-v2, 3 runs (2 to 11 atoms): 10 to 32 s each on 4 vCPUs (AMD EPYC, Intel Xeon).", "ωB97X-D3(BJ) relaxations and vibrations, and single points in four functionals, in PySCF, 2 runs (9 to 11 atoms): 113 to 574 s each on 8 vCPUs (AMD EPYC).", "ωB97X-D3(BJ) relaxations and vibrations, and single points in four functionals, in PySCF (2 atoms): 8 s on 4 vCPUs (AMD EPYC).", "search for a reaction's path, with the learned potential OrbMol-v2, 2 runs (11 atoms): 113 to 299 s each on 16 vCPUs (AMD EPYC).", "ωB97X-D3(BJ) single points along a path, in PySCF (11 atoms): 237 s on 4 vCPUs (AMD EPYC).", "ωB97X-D3(BJ) saddle search and vibrations, and single points in four functionals, in PySCF (11 atoms): 1,872 s on 4 vCPUs (AMD EPYC).", "ωB97X-D3(BJ) relaxation of a complex, its vibrations, and single points in four functionals, in PySCF, 2 runs (11 atoms): 1,322 to 1,422 s each on 4 vCPUs (AMD EPYC).", "CCSD(T) in a triple-zeta basis, and MP2 in that and a quadruple-zeta one, in PySCF, 2 runs (9 to 11 atoms): 255 to 883 s each on 8 vCPUs (AMD EPYC, Intel Xeon).", "CCSD(T) in a triple-zeta basis, and MP2 in that and a quadruple-zeta one, in PySCF (2 atoms): 4 s on 4 vCPUs (AMD EPYC)."]}